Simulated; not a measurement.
{"material": "Pm-3n W(110) on Pm-3m SrZrO₃(110)", "family": "metals on semiconductors and insulators", "design": {"substrate": "SrZrO3 Pm-3m", "film": "W Pm-3n", "fit": 1}, "method": "One abrupt interface between two stoichiometric slabs in vacuum, at 0 K, with the film strained to the substrate. Indices are on the axes of each space group's standard setting. Each crystal was relaxed beforehand in r²SCAN+rVV10 in VASP. The learned potential PET-MAD ranked its faces and endings, and with D3 chose the arrangement, and but for magnetic metals and some other magnets set the film's thinning and inner displacements and each slab's far face, which DFT holds as they are. r²SCAN+rVV10 in our DFT code (PAW, 480 eV, dipole correction) relaxed up to 6 Å on each side of the interface, and the same atoms of each slab alone, for up to three pairs of endings. The values are those of the pair with the highest work of separation less the cost of its two cuts, which is the potential's less what the bare slabs gain in DFT. Band edges are those of the unstrained bulk crystals in HSE06, plus any spin–orbit shift from r²SCAN in VASP, lined up by the atoms' potentials in each slab's middle, and followed to the interface along any field there.", "check_against_measurements": {"summary": "The barriers were compared with published measurements on 249 pairs, whatever face was measured and with a pair's two barriers related by its measured gap, and were 0.45 eV off for electrons and 0.53 for holes (root mean square), with the largest misses on wide gaps. Their differences between two substrates under one metal beat predicting none, though for electrons only narrowly without the gaps of over 5 eV, but those between two metals on one substrate didn't: they were 0.44 eV off against 0.38, though 70% of those measured at 0.2 eV or more had the right sign. The works were compared with those of 62 pairs, mostly from liquid drops on ceramics or glass and then raised by 28% (the median by which the solid metals' calculated surface energies exceed their liquids' measured surface tensions), and were 0.76 J/m² too high on average, most of all on nitrides, SiC and diamond, and their differences were worse than predicting none (1.04 against 0.54 J/m²). The dipole is unchecked. Where two metals' barriers were calculated to differ by 0.65 eV or more, the measured difference was typically a third of that, so a ranking of metals is the calculation's, and may not hold in real contacts. The 25 electron barriers that were calculated at 0.6 eV or less, with 1.5 eV or more for holes, were 0.5 eV too low on average. About a fifth of the library was added after this comparison: most of its magnets, ordered alloys and semimetals, every crystal of over 24 atoms, and those with Pr, Nd or a noble gas. Eleven electron barriers with those metals, seven of them Cr's, were then 0.77 eV off, or 0.43 without Cr on BN, which was 2.2 eV too low. Three more were stopped unfinished.", "properties": {"electron barrier": {"bar": "missed, with an error in a change of substrate of 0.63 eV, against a bar of 0.40 and 1.31 for predicting no change", "least_change_taken_as_resolved": "0.65 eV"}, "hole barrier": {"bar": "missed, with an error in a change of substrate of 0.80 eV, against a bar of 0.40 and 1.71 for predicting no change", "least_change_taken_as_resolved": "0.8 eV"}}, "failed": {"a barrier's change between two metals on one substrate": "an error of 0.44 eV, against a bar of 0.40 and 0.38 for predicting no change", "work of separation": "an error in a change of 1.04 J/m², against a bar of 0.45 and 0.54 for predicting no change"}}, "known_limit": "Against measurements of liquid metals on crystals with a gap, this method's works of separation did worse than predicting no change. They are those of ideal, clean faces, and can be many times the measured ones, above all on diamond, SiC and nitrides.", "warnings": ["Nothing tests how far the two crystals would react in time, or whether this interface could be grown. Other faces, endings or oxygen contents can give very different values."], "caution": "Some of these results are doubtful; see the notes after them.", "substrate": {"formula": "SrZrO3", "space_group": "Pm-3m", "lattice_lengths_A": [4.14, 4.14, 4.14], "face": "(110)", "cells_in_the_ending": 1, "outer_planes_before_relaxing": "O, SrZrO at 1.5 Å, O₂ at 2.9 Å (the cut goes through a plane of O₂, and leaves it partly filled, with O)", "on_the_relaxed_bare_face": "each element's outermost atom lies at a depth of 0.0 Å for O, 0.8 Å for Sr and 0.9 Å for Zr", "hse06_gap_eV": 4.85, "r2scan_rvv10_gap_without_spin_orbit_coupling_eV": 3.9, "spin_orbit_coupling_included": true, "bare_ionisation_energy_eV": 7.03, "bare_electron_affinity_eV": 2.18}, "film": {"formula": "W", "space_group": "Pm-3n", "lattice_lengths_A": [5.037, 5.037, 5.037], "face": "(110)", "cells_in_the_ending": 1, "outer_planes_before_relaxing": "W₂, W₂ at 0.9 Å, W₂ at 1.8 Å, W₂ at 2.7 Å", "note": "The lattice lengths are the unstrained crystal's, and the bare levels the strained film's.", "bare_work_function_eV": 4.72}, "fit": "2 cells of W(110) on 3 of SrZrO₃(110), with [1-10] along [1-11], in 72.7 Å² and 169 atoms; the film is strained by +0.7% and +0.7% in the plane and −0.4% along its normal", "values": {"electron_barrier_eV": 1.14, "hole_barrier_eV": 3.71, "work_of_separation_J_per_m2": 1.94, "shortest_distance_across_A": 1.89, "interface_dipole_eV": 1.4}, "standard_errors": {"work_of_separation_J_per_m2": 0.07, "electron_barrier_eV": 0.14, "hole_barrier_eV": 0.14, "interface_dipole_eV": 0.16, "shortest_distance_across_A": 0.03}, "definitions": {"electron_barrier_eV": "The substrate's conduction edge less the Fermi level.", "hole_barrier_eV": "The Fermi level less the substrate's valence edge.", "work_of_separation_J_per_m2": "The energy to part the interface into two relaxed slabs, with the film still strained.", "shortest_distance_across_A": "The shortest distance between an atom of the substrate and one of the film.", "interface_dipole_eV": "How far joining raises the film's levels against the substrate's, from where a common vacuum level puts them.", "standard_errors": "Rough allowances for tied endings, a field in a slab, charge in r²SCAN's bands or a semimetal's gap on the k-mesh. They aren't statistical, and leave out the method's own error."}, "search": ["the learned potential PET-MAD, with D3's dispersion, relaxed 30 placings of 2 pairs of endings, and has a work of separation of 1.90 J/m² for this one", "SrZrO₃ ends, before relaxing and in one cell of its face, in O, SrZrO at 1.5 Å, O₂ at 2.9 Å (the cut goes through a plane of O₂, and leaves it partly filled, with O)", "W ends, before relaxing and in one cell of its face, in W₂, W₂ at 0.9 Å, W₂ at 1.8 Å, W₂ at 2.7 Å"], "other_endings": ["in the same DFT with W ending in W, W₂ at 0.9 Å, W₂ at 1.8 Å, W₂ at 2.7 Å (the cut goes through a plane of W₂, and leaves it partly filled, with W), which ranks 0.02 J/m² behind: electron barrier 0.87 eV, hole barrier 3.98 eV, dipole +1.08 eV and work of separation 2.09 J/m², with a bare work function of 4.13 eV for W and W–O nearest across (its joined cell's furthest atom, of O, moved 0.82 Å)", "another pair of endings ties with the first, in this ranking or in the potential's alone, so its values could have come first"], "bonding": "shortest distance across 1.89 Å (W–O, the film's atom first); contacts within 1.17 times their covalent radii and 0.7 Å of both atoms' shortest: W–O 4.1 per nm² at 1.89–1.95 Å, W–Zr 4.1 per nm² at 3.15–3.89 Å, W–Sr 5.5 per nm² at 3.48–4.06 Å", "structure": {"cell_A": [[4.14, 5.855, 0.0], [-8.28, 5.855, 0.0], [0.0, 0.0, 48.0]], "symbols": "O Sr Zr O O O Sr Zr O O O Sr Zr O O O Sr Zr O O O Sr Zr O O O Sr Zr O O O Sr Zr O O O Sr Zr O O O Sr Zr O O O Sr Zr O O O Sr Zr O O O Sr Zr O O O Sr Zr O O O Sr Zr O O O Sr Zr O O O Sr Zr O O O Sr Zr O O O Sr Zr O O O Sr Zr O O O Sr Zr O O O Sr Zr O O W W W W W W W W W W W W W W W W W W W W W W W W W W W W W W W W W W W W W W W W W W W W W W W W W W W W W W W W W W W W W W W W", "substrate_atoms": 105, "positions_from_the_learned_potential_A": [[-6.21, 4.83, 7.01], [-4.14, 5.97, 7.86], [-2.07, 8.99, 7.92], [-4.14, 8.53, 7.71], [-2.07, 7.02, 9.08], [-2.07, 9.86, 9.68], [-4.14, 8.93, 10.96], [-2.07, 5.89, 10.75], [-4.14, 5.76, 10.8], [-2.07, 10.25, 12.27], [-2.07, 7.32, 12.27], [-4.14, 5.85, 13.73], [-2.07, 8.78, 13.73], [-4.14, 8.78, 13.73], [-2.07, 7.32, 15.2], [-2.07, 10.25, 15.2], [-4.14, 8.78, 16.66], [-2.07, 5.85, 16.66], [-4.14, 5.85, 16.66], [-6.21, 4.39, 18.12], [-2.07, 7.32, 18.12], [-4.14, 5.85, 19.59], [-2.07, 8.78, 19.59], [-4.14, 8.78, 19.59], [-2.07, 7.32, 21.05], [-2.07, 10.25, 21.05], [-4.12, 8.86, 22.41], [-2.07, 5.85, 22.53], [-4.12, 5.8, 22.56], [-2.14, 9.88, 23.62], [-1.92, 7.03, 24.25], [-4.13, 5.91, 25.56], [-2.04, 8.81, 25.34], [-4.15, 8.53, 24.99], [-6.69, 4.73, 26.29], [2.07, 4.83, 7.01], [0.0, 0.12, 7.86], [2.07, 3.13, 7.92], [0.0, 2.68, 7.71], [-6.21, 7.02, 9.08], [2.07, 4.01, 9.68], [-0.0, 3.08, 10.96], [-6.21, 5.89, 10.75], [-4.14, 11.62, 10.8], [2.07, 4.39, 12.27], [-6.21, 7.32, 12.27], [0.0, 0.0, 13.73], [2.07, 2.93, 13.73], [-0.0, 2.93, 13.73], [-6.21, 7.32, 15.2], [2.07, 4.39, 15.2], [-0.0, 2.93, 16.66], [-6.21, 5.85, 16.66], [0.0, 0.0, 16.66], [2.07, 4.39, 18.12], [-6.21, 7.32, 18.12], [0.0, 0.0, 19.59], [2.07, 2.93, 19.59], [-0.0, 2.93, 19.59], [-6.21, 7.32, 21.05], [2.07, 4.39, 21.05], [-0.03, 3.0, 22.4], [-6.2, 5.82, 22.54], [-0.02, 0.05, 22.55], [2.02, 4.02, 23.64], [-6.18, 6.84, 24.34], [4.0, 5.94, 25.16], [-6.17, 8.7, 25.26], [0.01, 2.61, 25.18], [2.01, 4.69, 26.15], [-2.07, 4.83, 7.01], [0.0, 5.97, 7.86], [-2.07, 3.13, 7.92], [0.0, 8.53, 7.71], [2.07, 7.02, 9.08], [-2.07, 4.01, 9.68], [-4.14, 3.08, 10.96], [2.07, 5.89, 10.75], [0.0, 5.76, 10.8], [-2.07, 4.39, 12.27], [-2.07, 1.46, 12.27], [-0.0, 5.85, 13.73], [-2.07, 2.93, 13.73], [0.0, 8.78, 13.73], [-2.07, 1.46, 15.2], [-2.07, 4.39, 15.2], [-4.14, 2.93, 16.66], [2.07, 5.85, 16.66], [-0.0, 5.85, 16.66], [-2.07, 4.39, 18.12], [-2.07, 1.46, 18.12], [-0.0, 5.85, 19.59], [-2.07, 2.93, 19.59], [-4.14, 2.93, 19.59], [-2.07, 1.46, 21.05], [-2.07, 4.39, 21.05], [-4.13, 3.04, 22.5], [2.04, 5.85, 22.48], [-0.0, 5.82, 22.41], [-1.87, 4.17, 23.84], [1.89, 7.11, 24.2], [-0.0, 5.7, 25.18], [-2.07, 2.94, 25.46], [-4.11, 3.36, 25.16], [-1.49, 4.5, 26.7], [-0.63, 3.01, 40.99], [-2.7, 4.47, 40.99], [-0.09, 6.0, 40.31], [2.94, 5.88, 40.3], [1.45, 3.79, 39.54], [-2.73, 2.24, 39.54], [-1.14, 4.51, 38.55], [-0.15, 1.51, 38.55], [1.43, 5.94, 37.68], [-0.64, 7.4, 37.68], [-2.2, 3.01, 36.81], [0.91, 3.02, 36.81], [-0.64, 0.82, 35.92], [-0.64, 5.21, 35.92], [0.91, 7.41, 35.03], [1.95, 4.48, 35.03], [-0.64, 3.02, 34.14], [-2.72, 4.47, 34.14], [-0.13, 5.94, 33.26], [2.98, 5.94, 33.26], [1.43, 3.74, 32.36], [-2.71, 2.28, 32.37], [-1.15, 4.49, 31.44], [-0.12, 1.55, 31.45], [1.39, 5.88, 30.63], [-0.66, 7.35, 30.67], [-2.24, 2.93, 29.75], [0.94, 3.1, 29.66], [-0.55, 0.93, 28.78], [-0.92, 4.94, 28.48], [0.67, 7.09, 28.29], [2.19, 4.74, 28.04], [-4.77, 5.93, 40.99], [-6.84, 7.4, 40.99], [-4.23, 8.92, 40.31], [-1.2, 8.81, 40.3], [-2.69, 6.71, 39.54], [-6.87, 5.17, 39.54], [-5.27, 7.44, 38.55], [-4.29, 4.44, 38.55], [-2.71, 8.87, 37.68], [-4.78, 10.33, 37.68], [-6.34, 5.93, 36.81], [-3.23, 5.95, 36.81], [-4.78, 3.75, 35.92], [-4.78, 8.14, 35.92], [-3.23, 10.33, 35.03], [-2.19, 7.4, 35.03], [-4.78, 5.94, 34.14], [-6.86, 7.4, 34.14], [-4.27, 8.87, 33.26], [-1.16, 8.87, 33.26], [-2.72, 6.67, 32.38], [-6.84, 5.23, 32.37], [-5.28, 7.44, 31.46], [-4.27, 4.46, 31.46], [-2.69, 8.9, 30.66], [-4.76, 10.35, 30.63], [-6.33, 5.94, 29.7], [-3.22, 5.97, 29.71], [-4.65, 3.86, 28.82], [-4.82, 8.14, 28.72], [-3.21, 10.2, 28.04], [-2.02, 7.69, 28.27]], "relaxed_positions_A": [[-6.21, 4.83, 7.01], [-4.14, 5.97, 7.86], [-2.07, 8.99, 7.92], [-4.14, 8.53, 7.71], [-2.07, 7.02, 9.08], [-2.07, 9.86, 9.68], [-4.14, 8.93, 10.96], [-2.07, 5.89, 10.75], [-4.14, 5.76, 10.8], [-2.07, 10.25, 12.27], [-2.07, 7.32, 12.27], [-4.14, 5.85, 13.73], [-2.07, 8.78, 13.73], [-4.14, 8.78, 13.73], [-2.07, 7.32, 15.2], [-2.07, 10.25, 15.2], [-4.14, 8.78, 16.66], [-2.07, 5.85, 16.66], [-4.14, 5.85, 16.66], [-6.21, 4.39, 18.12], [-2.07, 7.32, 18.12], [-4.14, 5.85, 19.59], [-2.07, 8.78, 19.59], [-4.14, 8.78, 19.59], [-2.07, 7.32, 21.05], [-2.07, 10.25, 21.05], [-4.11, 8.86, 22.41], [-2.06, 5.86, 22.54], [-4.12, 5.84, 22.57], [-2.13, 9.88, 23.62], [-1.9, 7.03, 24.26], [-4.11, 5.91, 25.52], [-2.03, 8.8, 25.36], [-4.15, 8.52, 24.96], [-6.69, 4.74, 26.32], [2.07, 4.83, 7.01], [0.0, 0.12, 7.86], [2.07, 3.13, 7.92], [0.0, 2.68, 7.71], [-6.21, 7.02, 9.08], [2.07, 4.01, 9.68], [-0.0, 3.08, 10.96], [-6.21, 5.89, 10.75], [-4.14, 11.62, 10.8], [2.07, 4.39, 12.27], [-6.21, 7.32, 12.27], [0.0, 0.0, 13.73], [2.07, 2.93, 13.73], [0.0, 2.93, 13.73], [-6.21, 7.32, 15.2], [2.07, 4.39, 15.2], [0.0, 2.93, 16.66], [-6.21, 5.85, 16.66], [0.0, 0.0, 16.66], [2.07, 4.39, 18.12], [-6.21, 7.32, 18.12], [0.0, 0.0, 19.59], [2.07, 2.93, 19.59], [0.0, 2.93, 19.59], [-6.21, 7.32, 21.05], [2.07, 4.39, 21.05], [-0.05, 3.0, 22.43], [-6.2, 5.82, 22.55], [-0.02, 0.07, 22.55], [2.0, 4.02, 23.63], [-6.19, 6.81, 24.36], [3.99, 5.95, 25.18], [-6.17, 8.69, 25.23], [0.01, 2.6, 25.16], [2.01, 4.65, 26.17], [-2.07, 4.83, 7.01], [0.0, 5.97, 7.86], [-2.07, 3.13, 7.92], [0.0, 8.53, 7.71], [2.07, 7.02, 9.08], [-2.07, 4.01, 9.68], [-4.14, 3.08, 10.96], [2.07, 5.89, 10.75], [0.0, 5.76, 10.8], [-2.07, 4.39, 12.27], [-2.07, 1.46, 12.27], [0.0, 5.85, 13.73], [-2.07, 2.93, 13.73], [0.0, 8.78, 13.73], [-2.07, 1.46, 15.2], [-2.07, 4.39, 15.2], [-4.14, 2.93, 16.66], [2.07, 5.85, 16.66], [0.0, 5.85, 16.66], [-2.07, 4.39, 18.12], [-2.07, 1.46, 18.12], [0.0, 5.85, 19.59], [-2.07, 2.93, 19.59], [-4.14, 2.93, 19.59], [-2.07, 1.46, 21.05], [-2.07, 4.39, 21.05], [-4.11, 3.02, 22.56], [2.04, 5.86, 22.48], [-0.0, 5.84, 22.38], [-1.88, 4.19, 23.85], [1.88, 7.1, 24.19], [0.01, 5.71, 25.2], [-2.05, 2.96, 25.5], [-4.1, 3.36, 25.19], [-1.45, 4.49, 26.76], [-0.63, 3.0, 41.05], [-2.69, 4.47, 41.04], [-0.08, 5.99, 40.36], [2.95, 5.88, 40.36], [1.46, 3.78, 39.59], [-2.73, 2.24, 39.59], [-1.13, 4.51, 38.61], [-0.14, 1.51, 38.61], [1.44, 5.94, 37.74], [-0.63, 7.4, 37.74], [-2.19, 3.0, 36.86], [0.92, 3.01, 36.86], [-0.63, 0.81, 35.97], [-0.64, 5.2, 35.97], [0.92, 7.4, 35.08], [1.95, 4.47, 35.08], [-0.63, 3.01, 34.19], [-2.71, 4.47, 34.2], [-0.12, 5.93, 33.31], [2.99, 5.94, 33.31], [1.43, 3.73, 32.43], [-2.7, 2.27, 32.41], [-1.13, 4.49, 31.47], [-0.11, 1.55, 31.5], [1.41, 5.9, 30.69], [-0.65, 7.36, 30.72], [-2.2, 2.97, 29.75], [0.96, 3.07, 29.73], [-0.61, 0.87, 28.84], [-0.83, 5.04, 28.53], [0.71, 7.15, 28.29], [2.13, 4.74, 28.05], [-4.77, 5.93, 41.05], [-6.83, 7.39, 41.04], [-4.22, 8.92, 40.36], [-1.19, 8.8, 40.36], [-2.68, 6.71, 39.59], [-6.87, 5.16, 39.59], [-5.27, 7.43, 38.61], [-4.28, 4.44, 38.61], [-2.7, 8.86, 37.74], [-4.77, 10.32, 37.74], [-6.33, 5.93, 36.86], [-3.22, 5.94, 36.86], [-4.77, 3.74, 35.97], [-4.78, 8.13, 35.97], [-3.22, 10.33, 35.08], [-2.19, 7.4, 35.08], [-4.77, 5.94, 34.19], [-6.85, 7.4, 34.2], [-4.26, 8.86, 33.31], [-1.15, 8.87, 33.31], [-2.72, 6.66, 32.43], [-6.84, 5.22, 32.43], [-5.29, 7.42, 31.5], [-4.26, 4.46, 31.52], [-2.7, 8.89, 30.7], [-4.76, 10.34, 30.67], [-6.34, 5.93, 29.76], [-3.23, 5.95, 29.77], [-4.7, 3.78, 28.87], [-4.77, 8.17, 28.83], [-3.23, 10.19, 28.05], [-2.02, 7.64, 28.28]], "largest_force_eV_per_A": 0.058}, "notes_on_the_results": {"warnings": ["SrZrO₃'s bare levels, and so the dipole, are those of its partly filled plane, and may be far from a real surface's. So may the line-up, where the crystals hardly bond."]}, "run_times": ["structure search with the learned potential PET-MAD and D3 (169 atoms): 327 s on 16 vCPUs (Intel Xeon).", "r²SCAN+rVV10 potentials and edges of a bulk crystal in our DFT code (5 atoms): 4 s on 16 vCPUs (AMD EPYC).", "HSE06 band edges of a bulk crystal in our DFT code (5 atoms): 7 s on 16 vCPUs (AMD EPYC).", "r²SCAN+rVV10 relaxation of a slab in our DFT code, 5 runs (64 to 169 atoms): 78 to 1,329 s each on 16 vCPUs (AMD EPYC, Intel Xeon).", "r²SCAN+rVV10 single point of a slab in our DFT code, 2 runs (169 atoms): 316 to 350 s each on 60 vCPUs (AMD EPYC).", "r²SCAN+rVV10 single point of a slab in our DFT code, 3 runs (64 to 105 atoms): 77 to 161 s each on 16 vCPUs (AMD EPYC)."]}